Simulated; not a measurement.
{"series": "Thermal ALD on Ru(0001) from Ru(C2H5)Cp(CO)2", "what_changes": "the co-reactant", "about": "These values are gathered from the members' own records, and the series may have further members that aren't given here. A pair of members is compared in the methods that have both. The methods disagree on it if two put it in opposite orders, each by more than any stated margin, and it's otherwise too close to tell if one is within that margin. Signs are counted likewise. A percentage is null where the mean size is within the margin. Agreement between methods doesn't show that they're right.", "quantities": [{"quantity": "the lowest temperature at which the film grows, limited or not, in K", "methods_and_checks": ["Our own mean-field simulations of thermal ALD on one face of the film, every 25 °C from 50 to 650 °C, with rate constants from plane-wave DFT: rev-vdW-DF2's structures and vibrations, and each functional's single points. Doses are 10 Pa of the precursor for 2 s and 100 Pa of each co-reactant for 10 s. optB88-vdW is close kin to rev-vdW-DF2, and RPBE has no dispersion, which can give a molecule a false barrier to landing. The model has only the film's own surface and buries free carbon only where a quantity says so, so it can miss the decomposition that ends a real window. It assumes that by-products never return, so that an uphill cycle can run, that a dose of Si or B limits itself, and that just one layer of a compound film can react in a cycle, and mixes freely. It also assumes that H and a co-reactant's own species don't crowd the precursor's, though in DFT's layers they do. Many windows rest on that, so a note gives rev-vdW-DF2's value with shared crowding where it differs. Each cycle has its own list of steps, whose choice can change a carbon-bearing precursor's growth hundreds of times, and decide whether there is any. A full layer can jam, since a step's products need their whole size in it, which can give a false lack of growth. Growth counts as the film's where it's near its composition, the precursor doesn't go on depositing with its residues, and no one foreign solid stays favoured, with over one atom a nm² of its foreign elements on the face, through all the doses (in unlimited growth, the precursor's) of the last cycle, or of most of the last ones where they swing. One usually is after some dose, so a real film may be impure. Growth doesn't count as self-limited where a longer dose of the precursor, or of a co-reactant with Al or Zn, was found to raise the deposit steeply, to several layers. All four functionals put every checked deposition from a halide, a carbonyl or RuO4 too far uphill, by about half of its enthalpy's mean size, so a lack of growth, or etching, may be false even where they agree. This model missed our pass mark against published processes (70% of each outcome right, and temperatures within 50 K, better than guessing their median and 75% in order). So did an earlier version, whose cases guided its changes. It ran at its own doses, on flat faces, and is fitted to no case, but wasn't built blind to any. Growth counted, self-limited or not, at any temperature that the paper tried, unless one foreign solid stayed favoured. The figures are rev-vdW-DF2's. Its new cases are too few for a pass. Of 6 processes that grew the metal, it grew it in 3, but all of those are just old cases with one more dose. In 6 that grew an oxide or a nitride, it grew no metal, but nothing else either. For 7 precursors, its temperatures of decomposition were a mean 219 K from the published ones (42% of the absolute temperature; +162 K with its sign), or 120 K (23%; +40 K) if their carbon can become graphite, against 85 K for guessing their median. Many of the published ones are only upper bounds, and one is disputed. On the old cases, which are no test of the changes, it grew the metal in 19 of the 24 that did (RPBE in 4, and rev-vdW-DF2 in 2 if every adsorbate crowds every other), and wrongly in 3 of the 11 that didn't. It was off by 78 K (16%; +58 K) in 18 lowest reported temperatures of growth, against 47 K for guessing, and by 267 K (50%; +255 K) in 8 of decomposition, or 126 K (24%; +37 K) with graphite, against 86 K. Temperatures outside 50 to 650 °C count as those ends, and without graphite 9 of the 15 precursors didn't decompose below 650 °C. Most of the processes that grew the metal burn the ligands of Ru, Rh or Ir, and none confirms the model's growth from a chloride, or of a silicide or an aluminide. The model also missed our pass mark on published processes for Co, Cu, Ni, Pt, W and four nitrides, with no silicide or aluminide among them. They were listed beforehand, but the model was then changed after runs on closely related cycles, and a few weren't calculated. In rev-vdW-DF2 it grew the metal in 13 of 15 that did (7 if every adsorbate crowds every other, and 4 in RPBE), though two of those were only a Cu precursor's own decomposition. The count stayed at 13 until more of nitrogen's steps were added, which made it 14, but that came after these results had been seen, so the gain is no test. It grew the metal in just 2 of 12 more that had been set aside as poorer tests. It grew a conducting nitride in 2 of 10 that did, and only from 450 °C. Of 28 that gave an oxide, another nitride or nothing, it wrongly grew the conductor in 11 (4 with that crowding), and nothing in 14. With O₂ or O₃ as the only co-reactant, all 12 processes of Co, Cu, Ni and W really gave oxides, but it gave the metal in 7. It was off by a mean 122 K (23% of the absolute temperature; +89 K with its sign) in 11 lowest reported temperatures of growth, most of all on the nitrides, against 79 K for guessing their median. In 11 temperatures of decomposition, many only bounds and none on Cu or Ni, it was off by 264 K (51%; +264 K), or 135 K (26%; +84 K) with graphite, against 66 K. Those figures count as 650 °C the 2 that didn't grow below that, and the 7 that didn't decompose (1 with graphite)."], "members": [{"member": "(CH3)2NNH2", "note": "None up to 923 K in rev-vdW-DF2, r²SCAN+rVV10 and optB88-vdW. With shared crowding, 823 K. How much of it would form wasn't calculated. The precursor's carbon has no sink in the model's main runs, so any that stays shuts the face, and limits the growth by assumption. A lack of deposition by the precursor alone, or a window's upper end, is therefore no sign that it's stable. In the other limit, if its carbon can also become graphite with no barrier, which may be too easy, the precursor alone first goes on depositing at 375 °C in rev-vdW-DF2. Only bare C atoms and chains become graphite, so any other fragments can jam the face, and delay that by over 100 K. A functional was run so long at one temperature at most, so growth may start late at others too.", "RPBE": 673.0}, {"member": "(CH3)3CNH2", "note": "None up to 923 K in rev-vdW-DF2, r²SCAN+rVV10, optB88-vdW and RPBE. The precursor's carbon has no sink in the model's main runs, so any that stays shuts the face, and limits the growth by assumption. A lack of deposition by the precursor alone, or a window's upper end, is therefore no sign that it's stable. In the other limit, if its carbon can also become graphite with no barrier, which may be too easy, the precursor alone first goes on depositing at 375 °C in rev-vdW-DF2. Only bare C atoms and chains become graphite, so any other fragments can jam the face, and delay that by over 100 K."}, {"member": "CH3CH(CH3)OH", "note": "None up to 923 K in rev-vdW-DF2, r²SCAN+rVV10, optB88-vdW and RPBE. The precursor's carbon has no sink in the model's main runs, so any that stays shuts the face, and limits the growth by assumption. A lack of deposition by the precursor alone, or a window's upper end, is therefore no sign that it's stable. In the other limit, if its carbon can also become graphite with no barrier, which may be too easy, the precursor alone first goes on depositing at 375 °C in rev-vdW-DF2. Only bare C atoms and chains become graphite, so any other fragments can jam the face, and delay that by over 100 K."}, {"member": "CH3CH2I and then H2", "note": "None up to 923 K in rev-vdW-DF2, r²SCAN+rVV10, optB88-vdW and RPBE. How much of it would form wasn't calculated. The precursor's carbon has no sink in the model's main runs, so any that stays shuts the face, and limits the growth by assumption. A lack of deposition by the precursor alone, or a window's upper end, is therefore no sign that it's stable. In the other limit, if its carbon can also become graphite with no barrier, which may be too easy, the precursor alone first goes on depositing at 375 °C in rev-vdW-DF2. Only bare C atoms and chains become graphite, so any other fragments can jam the face, and delay that by over 100 K. At 325 °C in rev-vdW-DF2; 350 °C in r²SCAN+rVV10 the cycles don't settle, but swing, and their mean is given. Such swings need the model's uniform layer, and may not be real."}, {"member": "CH3CH2OH", "note": "None up to 923 K in rev-vdW-DF2, r²SCAN+rVV10, optB88-vdW and RPBE. The precursor's carbon has no sink in the model's main runs, so any that stays shuts the face, and limits the growth by assumption. A lack of deposition by the precursor alone, or a window's upper end, is therefore no sign that it's stable. In the other limit, if its carbon can also become graphite with no barrier, which may be too easy, the precursor alone first goes on depositing at 375 °C in rev-vdW-DF2. Only bare C atoms and chains become graphite, so any other fragments can jam the face, and delay that by over 100 K."}, {"member": "CH3OH", "note": "None up to 923 K in rev-vdW-DF2, r²SCAN+rVV10, optB88-vdW and RPBE. The precursor's carbon has no sink in the model's main runs, so any that stays shuts the face, and limits the growth by assumption. A lack of deposition by the precursor alone, or a window's upper end, is therefore no sign that it's stable. In the other limit, if its carbon can also become graphite with no barrier, which may be too easy, the precursor alone first goes on depositing at 375 °C in rev-vdW-DF2. Only bare C atoms and chains become graphite, so any other fragments can jam the face, and delay that by over 100 K."}, {"member": "H2", "note": "None up to 923 K in rev-vdW-DF2, r²SCAN+rVV10, optB88-vdW and RPBE. How much of it would form wasn't calculated. The precursor's carbon has no sink in the model's main runs, so any that stays shuts the face, and limits the growth by assumption. A lack of deposition by the precursor alone, or a window's upper end, is therefore no sign that it's stable. In the other limit, if its carbon can also become graphite with no barrier, which may be too easy, the precursor alone first goes on depositing at 375 °C in rev-vdW-DF2. Only bare C atoms and chains become graphite, so any other fragments can jam the face, and delay that by over 100 K. At 325 °C in rev-vdW-DF2; 350 °C in r²SCAN+rVV10 the cycles don't settle, but swing, and their mean is given. Such swings need the model's uniform layer, and may not be real."}, {"member": "H2O", "note": "With shared crowding, none. The cycles already deposit from 598 K in rev-vdW-DF2 (solid C), 598 K in r²SCAN+rVV10 (solid C), 598 K in optB88-vdW (solid C) and 598 K in RPBE (solid C), and only the favouring of that solid keeps this from counting. How much of it would form wasn't calculated. At 375 °C rev-vdW-DF2 favours solid C after Ru(C2H5)Cp(CO)2, by 0.85 eV an atom; and RuO2 after H2O, by 0.20 eV an atom. The model keeps such atoms on top, for another dose to remove, so a real film may be less pure, or that solid. The precursor's carbon has no sink in the model's main runs, so any that stays shuts the face, and limits the growth by assumption. A lack of deposition by the precursor alone, or a window's upper end, is therefore no sign that it's stable. In the other limit, if its carbon can also become graphite with no barrier, which may be too easy, the precursor alone first goes on depositing at 375 °C in rev-vdW-DF2. Only bare C atoms and chains become graphite, so any other fragments can jam the face, and delay that by over 100 K."}, {"member": "HCHO", "note": "None up to 923 K in rev-vdW-DF2, r²SCAN+rVV10, optB88-vdW and RPBE. The cycles already deposit from 748 K in rev-vdW-DF2 (solid C), 823 K in r²SCAN+rVV10 (solid C) and 748 K in optB88-vdW (solid C), and only the favouring of that solid keeps this from counting. How much of it would form wasn't calculated. The precursor's carbon has no sink in the model's main runs, so any that stays shuts the face, and limits the growth by assumption. A lack of deposition by the precursor alone, or a window's upper end, is therefore no sign that it's stable. In the other limit, if its carbon can also become graphite with no barrier, which may be too easy, the precursor alone first goes on depositing at 375 °C in rev-vdW-DF2. Only bare C atoms and chains become graphite, so any other fragments can jam the face, and delay that by over 100 K."}, {"member": "HCOOH", "note": "With shared crowding, 748 K. How much of it would form wasn't calculated. At 400 °C rev-vdW-DF2 favours solid C after Ru(C2H5)Cp(CO)2, by 0.91 eV an atom. The model keeps such atoms on top, for another dose to remove, so a real film may be less pure, or that solid. The precursor's carbon has no sink in the model's main runs, so any that stays shuts the face, and limits the growth by assumption. A lack of deposition by the precursor alone, or a window's upper end, is therefore no sign that it's stable. In the other limit, if its carbon can also become graphite with no barrier, which may be too easy, the precursor alone first goes on depositing at 375 °C in rev-vdW-DF2. Only bare C atoms and chains become graphite, so any other fragments can jam the face, and delay that by over 100 K.", "rev-vdW-DF2": 673.0, "r²SCAN+rVV10": 698.0, "optB88-vdW": 673.0}, {"member": "HI and then H2", "note": "None up to 923 K in rev-vdW-DF2, r²SCAN+rVV10, optB88-vdW and RPBE. How much of it would form wasn't calculated. The precursor's carbon has no sink in the model's main runs, so any that stays shuts the face, and limits the growth by assumption. A lack of deposition by the precursor alone, or a window's upper end, is therefore no sign that it's stable. In the other limit, if its carbon can also become graphite with no barrier, which may be too easy, the precursor alone first goes on depositing at 375 °C in rev-vdW-DF2. Only bare C atoms and chains become graphite, so any other fragments can jam the face, and delay that by over 100 K. At 325 °C in optB88-vdW the cycles don't settle, but swing, and their mean is given. Such swings need the model's uniform layer, and may not be real."}, {"member": "N2H4", "note": "With shared crowding, 823 K. How much of it would form wasn't calculated. At 400 °C rev-vdW-DF2 favours solid C after Ru(C2H5)Cp(CO)2, by 0.97 eV an atom. The model keeps such atoms on top, for another dose to remove, so a real film may be less pure, or that solid. The precursor's carbon has no sink in the model's main runs, so any that stays shuts the face, and limits the growth by assumption. A lack of deposition by the precursor alone, or a window's upper end, is therefore no sign that it's stable. In the other limit, if its carbon can also become graphite with no barrier, which may be too easy, the precursor alone first goes on depositing at 375 °C in rev-vdW-DF2. Only bare C atoms and chains become graphite, so any other fragments can jam the face, and delay that by over 100 K. At 350 °C in optB88-vdW the cycles don't settle, but swing, and their mean is given. Such swings need the model's uniform layer, and may not be real.", "r²SCAN+rVV10": 698.0}, {"member": "N2O", "note": "With shared crowding, none. How much of it would form wasn't calculated. At 375 °C rev-vdW-DF2 favours solid C after Ru(C2H5)Cp(CO)2, by 0.86 eV an atom; and RuO2 after N2O, by 0.05 eV an atom. The model keeps such atoms on top, for another dose to remove, so a real film may be less pure, or that solid. The precursor's carbon has no sink in the model's main runs, so any that stays shuts the face, and limits the growth by assumption. A lack of deposition by the precursor alone, or a window's upper end, is therefore no sign that it's stable. In the other limit, if its carbon can also become graphite with no barrier, which may be too easy, the precursor alone first goes on depositing at 375 °C in rev-vdW-DF2. Only bare C atoms and chains become graphite, so any other fragments can jam the face, and delay that by over 100 K. At 300 to 325 °C in rev-vdW-DF2; 325 to 350 °C in r²SCAN+rVV10; 300 to 325 °C in optB88-vdW the cycles don't settle, but swing, and their mean is given. Such swings need the model's uniform layer, and may not be real.", "rev-vdW-DF2": 598.0}, {"member": "NH3", "note": "With shared crowding, none. How much of it would form wasn't calculated. The precursor's carbon has no sink in the model's main runs, so any that stays shuts the face, and limits the growth by assumption. A lack of deposition by the precursor alone, or a window's upper end, is therefore no sign that it's stable. In the other limit, if its carbon can also become graphite with no barrier, which may be too easy, the precursor alone first goes on depositing at 375 °C in rev-vdW-DF2. Only bare C atoms and chains become graphite, so any other fragments can jam the face, and delay that by over 100 K. At 400 and 475 °C in rev-vdW-DF2; 400 and 475 °C in optB88-vdW the cycles don't settle, but swing, and their mean is given. Such swings need the model's uniform layer, and may not be real.", "rev-vdW-DF2": 748.0, "r²SCAN+rVV10": 748.0, "optB88-vdW": 748.0, "RPBE": 848.0}, {"member": "NH3 and then H2", "note": "With shared crowding, none. How much of it would form wasn't calculated. At 400 °C, in most or all of the last cycles, rev-vdW-DF2 favours solid C after Ru(C2H5)Cp(CO)2, by 0.99 eV an atom; and C after NH3, by 0.43 eV an atom. The model keeps such atoms on top, for another dose to remove, so a real film may be less pure, or that solid. The precursor's carbon has no sink in the model's main runs, so any that stays shuts the face, and limits the growth by assumption. A lack of deposition by the precursor alone, or a window's upper end, is therefore no sign that it's stable. In the other limit, if its carbon can also become graphite with no barrier, which may be too easy, the precursor alone first goes on depositing at 375 °C in rev-vdW-DF2. Only bare C atoms and chains become graphite, so any other fragments can jam the face, and delay that by over 100 K. At 375 to 400 °C in rev-vdW-DF2; 350 and 475 °C in r²SCAN+rVV10; 325 and 400 to 425 °C in optB88-vdW the cycles don't settle, but swing, and their mean is given. Such swings need the model's uniform layer, and may not be real.", "rev-vdW-DF2": 673.0, "r²SCAN+rVV10": 748.0, "optB88-vdW": 698.0, "RPBE": 798.0}, {"member": "O2", "note": "With shared crowding, none. The cycles already deposit from 448 K in RPBE (solid RuO2), and only the favouring of that solid keeps this from counting. How much of it would form wasn't calculated. At 325 °C rev-vdW-DF2 favours solid C after Ru(C2H5)Cp(CO)2, by 0.87 eV an atom; and RuO2 after O2, by 0.66 eV an atom. The model keeps such atoms on top, for another dose to remove, so a real film may be less pure, or that solid. The precursor's carbon has no sink in the model's main runs, so any that stays shuts the face, and limits the growth by assumption. A lack of deposition by the precursor alone, or a window's upper end, is therefore no sign that it's stable. In the other limit, if its carbon can also become graphite with no barrier, which may be too easy, the precursor alone first goes on depositing at 375 °C in rev-vdW-DF2. Only bare C atoms and chains become graphite, so any other fragments can jam the face, and delay that by over 100 K. RuO2 leaves as fast as its vapour pressure in the model allows at 500 °C in RPBE. That rate is an upper bound, and the pressure can be several powers of ten off, so any etching, onset or end of growth there is unsure. Up to 400 °C the film is etched as RuO4 in only some functionals (375 to 400 °C in RPBE), so that may be their error.", "rev-vdW-DF2": 498.0}, {"member": "O2 and then CH3OH", "note": "With shared crowding, none. The cycles already deposit from 498 K in optB88-vdW (solid C), and only the favouring of that solid keeps this from counting. How much of it would form wasn't calculated. At 325 °C rev-vdW-DF2 favours solid C after Ru(C2H5)Cp(CO)2, by 0.85 eV an atom; and RuO2 after O2, by 0.66 eV an atom; and C after CH3OH, by 0.33 eV an atom. The model keeps such atoms on top, for another dose to remove, so a real film may be less pure, or that solid. The precursor's carbon has no sink in the model's main runs, so any that stays shuts the face, and limits the growth by assumption. A lack of deposition by the precursor alone, or a window's upper end, is therefore no sign that it's stable. In the other limit, if its carbon can also become graphite with no barrier, which may be too easy, the precursor alone first goes on depositing at 375 °C in rev-vdW-DF2. Only bare C atoms and chains become graphite, so any other fragments can jam the face, and delay that by over 100 K. RuO2 leaves as fast as its vapour pressure in the model allows at 500 °C in RPBE. That rate is an upper bound, and the pressure can be several powers of ten off, so any etching, onset or end of growth there is unsure. At 225 °C in optB88-vdW the cycles don't settle, but swing, and their mean is given. Such swings need the model's uniform layer, and may not be real. Up to 400 °C the film is etched as RuO4 in only some functionals (350 to 400 °C in RPBE), so that may be their error.", "rev-vdW-DF2": 498.0, "RPBE": 448.0}, {"member": "O2 and then H2", "note": "With shared crowding, 823 K. At 325 °C rev-vdW-DF2 favours solid C after Ru(C2H5)Cp(CO)2, by 0.82 eV an atom; and RuO2 after O2, by 0.66 eV an atom. The model keeps such atoms on top, for another dose to remove, so a real film may be less pure, or that solid. The precursor's carbon has no sink in the model's main runs, so any that stays shuts the face, and limits the growth by assumption. A lack of deposition by the precursor alone, or a window's upper end, is therefore no sign that it's stable. In the other limit, if its carbon can also become graphite with no barrier, which may be too easy, the precursor alone first goes on depositing at 375 °C in rev-vdW-DF2. Only bare C atoms and chains become graphite, so any other fragments can jam the face, and delay that by over 100 K. RuO2 leaves as fast as its vapour pressure in the model allows at 500 °C in RPBE. That rate is an upper bound, and the pressure can be several powers of ten off, so any etching, onset or end of growth there is unsure. Up to 400 °C the film is etched as RuO4 in only some functionals (375 to 400 °C in RPBE), so that may be their error.", "rev-vdW-DF2": 498.0, "r²SCAN+rVV10": 498.0, "RPBE": 448.0}, {"member": "O2 and then NH3", "note": "With shared crowding, 773 K. At 325 °C rev-vdW-DF2 favours solid C after Ru(C2H5)Cp(CO)2, by 0.87 eV an atom; and RuO2 after O2, by 0.66 eV an atom; and RuO2 after NH3, by 0.37 eV an atom. The model keeps such atoms on top, for another dose to remove, so a real film may be less pure, or that solid. The precursor's carbon has no sink in the model's main runs, so any that stays shuts the face, and limits the growth by assumption. A lack of deposition by the precursor alone, or a window's upper end, is therefore no sign that it's stable. In the other limit, if its carbon can also become graphite with no barrier, which may be too easy, the precursor alone first goes on depositing at 375 °C in rev-vdW-DF2. Only bare C atoms and chains become graphite, so any other fragments can jam the face, and delay that by over 100 K. RuO2 leaves as fast as its vapour pressure in the model allows at 500 °C in RPBE. That rate is an upper bound, and the pressure can be several powers of ten off, so any etching, onset or end of growth there is unsure. At 225 °C in r²SCAN+rVV10; 225 °C in optB88-vdW the cycles don't settle, but swing, and their mean is given. Such swings need the model's uniform layer, and may not be real. Up to 400 °C the film is etched as RuO4 in only some functionals (350 to 400 °C in RPBE), so that may be their error.", "rev-vdW-DF2": 498.0, "r²SCAN+rVV10": 498.0, "optB88-vdW": 498.0, "RPBE": 448.0}, {"member": "O3", "note": "With shared crowding, none. The cycles already deposit from 448 K in RPBE (solid RuO2), and only the favouring of that solid keeps this from counting. How much of it would form wasn't calculated. At 325 °C rev-vdW-DF2 favours solid C after Ru(C2H5)Cp(CO)2, by 0.87 eV an atom; and RuO2 after O3, by 0.78 eV an atom. The model keeps such atoms on top, for another dose to remove, so a real film may be less pure, or that solid. The precursor's carbon has no sink in the model's main runs, so any that stays shuts the face, and limits the growth by assumption. A lack of deposition by the precursor alone, or a window's upper end, is therefore no sign that it's stable. In the other limit, if its carbon can also become graphite with no barrier, which may be too easy, the precursor alone first goes on depositing at 375 °C in rev-vdW-DF2. Only bare C atoms and chains become graphite, so any other fragments can jam the face, and delay that by over 100 K. Up to 400 °C the film is etched as RuO4 in only some functionals (375 to 400 °C in RPBE), so that may be their error.", "rev-vdW-DF2": 498.0}, {"member": "O3 and then H2", "note": "With shared crowding, 848 K. At 325 °C rev-vdW-DF2 favours solid C after Ru(C2H5)Cp(CO)2, by 0.82 eV an atom; and RuO2 after O3, by 0.78 eV an atom. The model keeps such atoms on top, for another dose to remove, so a real film may be less pure, or that solid. The precursor's carbon has no sink in the model's main runs, so any that stays shuts the face, and limits the growth by assumption. A lack of deposition by the precursor alone, or a window's upper end, is therefore no sign that it's stable. In the other limit, if its carbon can also become graphite with no barrier, which may be too easy, the precursor alone first goes on depositing at 375 °C in rev-vdW-DF2. Only bare C atoms and chains become graphite, so any other fragments can jam the face, and delay that by over 100 K. Up to 400 °C the film is etched as RuO4 in only some functionals (375 to 400 °C in RPBE), so that may be their error.", "rev-vdW-DF2": 498.0, "r²SCAN+rVV10": 498.0, "RPBE": 448.0}, {"member": "chd", "note": "None up to 923 K in rev-vdW-DF2, r²SCAN+rVV10, optB88-vdW and RPBE. In rev-vdW-DF2, r²SCAN+rVV10 and optB88-vdW it may lie at a temperature above 673 K whose equations couldn't be integrated. The precursor's carbon has no sink in the model's main runs, so any that stays shuts the face, and limits the growth by assumption. A lack of deposition by the precursor alone, or a window's upper end, is therefore no sign that it's stable. In the other limit, if its carbon can also become graphite with no barrier, which may be too easy, the precursor alone first goes on depositing at 375 °C in rev-vdW-DF2. Only bare C atoms and chains become graphite, so any other fragments can jam the face, and delay that by over 100 K."}]}, {"quantity": "the width of the film's window of self-limited growth up to 400 °C, in K (25 for each temperature in it)", "methods_and_checks": ["Our own mean-field simulations of thermal ALD on one face of the film, every 25 °C from 50 to 650 °C, with rate constants from plane-wave DFT: rev-vdW-DF2's structures and vibrations, and each functional's single points. Doses are 10 Pa of the precursor for 2 s and 100 Pa of each co-reactant for 10 s. optB88-vdW is close kin to rev-vdW-DF2, and RPBE has no dispersion, which can give a molecule a false barrier to landing. The model has only the film's own surface and buries free carbon only where a quantity says so, so it can miss the decomposition that ends a real window. It assumes that by-products never return, so that an uphill cycle can run, that a dose of Si or B limits itself, and that just one layer of a compound film can react in a cycle, and mixes freely. It also assumes that H and a co-reactant's own species don't crowd the precursor's, though in DFT's layers they do. Many windows rest on that, so a note gives rev-vdW-DF2's value with shared crowding where it differs. Each cycle has its own list of steps, whose choice can change a carbon-bearing precursor's growth hundreds of times, and decide whether there is any. A full layer can jam, since a step's products need their whole size in it, which can give a false lack of growth. Growth counts as the film's where it's near its composition, the precursor doesn't go on depositing with its residues, and no one foreign solid stays favoured, with over one atom a nm² of its foreign elements on the face, through all the doses (in unlimited growth, the precursor's) of the last cycle, or of most of the last ones where they swing. One usually is after some dose, so a real film may be impure. Growth doesn't count as self-limited where a longer dose of the precursor, or of a co-reactant with Al or Zn, was found to raise the deposit steeply, to several layers. All four functionals put every checked deposition from a halide, a carbonyl or RuO4 too far uphill, by about half of its enthalpy's mean size, so a lack of growth, or etching, may be false even where they agree. This model missed our pass mark against published processes (70% of each outcome right, and temperatures within 50 K, better than guessing their median and 75% in order). So did an earlier version, whose cases guided its changes. It ran at its own doses, on flat faces, and is fitted to no case, but wasn't built blind to any. Growth counted, self-limited or not, at any temperature that the paper tried, unless one foreign solid stayed favoured. The figures are rev-vdW-DF2's. Its new cases are too few for a pass. Of 6 processes that grew the metal, it grew it in 3, but all of those are just old cases with one more dose. In 6 that grew an oxide or a nitride, it grew no metal, but nothing else either. For 7 precursors, its temperatures of decomposition were a mean 219 K from the published ones (42% of the absolute temperature; +162 K with its sign), or 120 K (23%; +40 K) if their carbon can become graphite, against 85 K for guessing their median. Many of the published ones are only upper bounds, and one is disputed. On the old cases, which are no test of the changes, it grew the metal in 19 of the 24 that did (RPBE in 4, and rev-vdW-DF2 in 2 if every adsorbate crowds every other), and wrongly in 3 of the 11 that didn't. It was off by 78 K (16%; +58 K) in 18 lowest reported temperatures of growth, against 47 K for guessing, and by 267 K (50%; +255 K) in 8 of decomposition, or 126 K (24%; +37 K) with graphite, against 86 K. Temperatures outside 50 to 650 °C count as those ends, and without graphite 9 of the 15 precursors didn't decompose below 650 °C. Most of the processes that grew the metal burn the ligands of Ru, Rh or Ir, and none confirms the model's growth from a chloride, or of a silicide or an aluminide. The model also missed our pass mark on published processes for Co, Cu, Ni, Pt, W and four nitrides, with no silicide or aluminide among them. They were listed beforehand, but the model was then changed after runs on closely related cycles, and a few weren't calculated. In rev-vdW-DF2 it grew the metal in 13 of 15 that did (7 if every adsorbate crowds every other, and 4 in RPBE), though two of those were only a Cu precursor's own decomposition. The count stayed at 13 until more of nitrogen's steps were added, which made it 14, but that came after these results had been seen, so the gain is no test. It grew the metal in just 2 of 12 more that had been set aside as poorer tests. It grew a conducting nitride in 2 of 10 that did, and only from 450 °C. Of 28 that gave an oxide, another nitride or nothing, it wrongly grew the conductor in 11 (4 with that crowding), and nothing in 14. With O₂ or O₃ as the only co-reactant, all 12 processes of Co, Cu, Ni and W really gave oxides, but it gave the metal in 7. It was off by a mean 122 K (23% of the absolute temperature; +89 K with its sign) in 11 lowest reported temperatures of growth, most of all on the nitrides, against 79 K for guessing their median. In 11 temperatures of decomposition, many only bounds and none on Cu or Ni, it was off by 264 K (51%; +264 K), or 135 K (26%; +84 K) with graphite, against 66 K. Those figures count as 650 °C the 2 that didn't grow below that, and the 7 that didn't decompose (1 with graphite)."], "members": [{"member": "(CH3)2NNH2", "note": "The precursor's carbon has no sink in the model's main runs, so any that stays shuts the face, and limits the growth by assumption. A lack of deposition by the precursor alone, or a window's upper end, is therefore no sign that it's stable. In the other limit, if its carbon can also become graphite with no barrier, which may be too easy, the precursor alone first goes on depositing at 375 °C in rev-vdW-DF2. Only bare C atoms and chains become graphite, so any other fragments can jam the face, and delay that by over 100 K. A functional was run so long at one temperature at most, so growth may start late at others too.", "rev-vdW-DF2": 0.0, "r²SCAN+rVV10": 0.0, "optB88-vdW": 0.0}, {"member": "(CH3)3CNH2", "note": "The precursor's carbon has no sink in the model's main runs, so any that stays shuts the face, and limits the growth by assumption. A lack of deposition by the precursor alone, or a window's upper end, is therefore no sign that it's stable. In the other limit, if its carbon can also become graphite with no barrier, which may be too easy, the precursor alone first goes on depositing at 375 °C in rev-vdW-DF2. Only bare C atoms and chains become graphite, so any other fragments can jam the face, and delay that by over 100 K.", "rev-vdW-DF2": 0.0, "r²SCAN+rVV10": 0.0, "optB88-vdW": 0.0, "RPBE": 0.0}, {"member": "CH3CH(CH3)OH", "note": "The precursor's carbon has no sink in the model's main runs, so any that stays shuts the face, and limits the growth by assumption. A lack of deposition by the precursor alone, or a window's upper end, is therefore no sign that it's stable. In the other limit, if its carbon can also become graphite with no barrier, which may be too easy, the precursor alone first goes on depositing at 375 °C in rev-vdW-DF2. Only bare C atoms and chains become graphite, so any other fragments can jam the face, and delay that by over 100 K.", "rev-vdW-DF2": 0.0, "r²SCAN+rVV10": 0.0, "optB88-vdW": 0.0, "RPBE": 0.0}, {"member": "CH3CH2I and then H2", "note": "The precursor's carbon has no sink in the model's main runs, so any that stays shuts the face, and limits the growth by assumption. A lack of deposition by the precursor alone, or a window's upper end, is therefore no sign that it's stable. In the other limit, if its carbon can also become graphite with no barrier, which may be too easy, the precursor alone first goes on depositing at 375 °C in rev-vdW-DF2. Only bare C atoms and chains become graphite, so any other fragments can jam the face, and delay that by over 100 K. At 325 °C in rev-vdW-DF2; 350 °C in r²SCAN+rVV10 the cycles don't settle, but swing, and their mean is given. Such swings need the model's uniform layer, and may not be real.", "rev-vdW-DF2": 0.0, "r²SCAN+rVV10": 0.0, "optB88-vdW": 0.0, "RPBE": 0.0}, {"member": "CH3CH2OH", "note": "The precursor's carbon has no sink in the model's main runs, so any that stays shuts the face, and limits the growth by assumption. A lack of deposition by the precursor alone, or a window's upper end, is therefore no sign that it's stable. In the other limit, if its carbon can also become graphite with no barrier, which may be too easy, the precursor alone first goes on depositing at 375 °C in rev-vdW-DF2. Only bare C atoms and chains become graphite, so any other fragments can jam the face, and delay that by over 100 K.", "rev-vdW-DF2": 0.0, "r²SCAN+rVV10": 0.0, "optB88-vdW": 0.0, "RPBE": 0.0}, {"member": "CH3OH", "note": "The precursor's carbon has no sink in the model's main runs, so any that stays shuts the face, and limits the growth by assumption. A lack of deposition by the precursor alone, or a window's upper end, is therefore no sign that it's stable. In the other limit, if its carbon can also become graphite with no barrier, which may be too easy, the precursor alone first goes on depositing at 375 °C in rev-vdW-DF2. Only bare C atoms and chains become graphite, so any other fragments can jam the face, and delay that by over 100 K.", "rev-vdW-DF2": 0.0, "r²SCAN+rVV10": 0.0, "optB88-vdW": 0.0, "RPBE": 0.0}, {"member": "H2", "note": "The precursor's carbon has no sink in the model's main runs, so any that stays shuts the face, and limits the growth by assumption. A lack of deposition by the precursor alone, or a window's upper end, is therefore no sign that it's stable. In the other limit, if its carbon can also become graphite with no barrier, which may be too easy, the precursor alone first goes on depositing at 375 °C in rev-vdW-DF2. Only bare C atoms and chains become graphite, so any other fragments can jam the face, and delay that by over 100 K. At 325 °C in rev-vdW-DF2; 350 °C in r²SCAN+rVV10 the cycles don't settle, but swing, and their mean is given. Such swings need the model's uniform layer, and may not be real.", "rev-vdW-DF2": 0.0, "r²SCAN+rVV10": 0.0, "optB88-vdW": 0.0, "RPBE": 0.0}, {"member": "H2O", "note": "With shared crowding, 0 K. The precursor's own deposition leaves 25 K of rev-vdW-DF2's window if its carbon can also become graphite with no barrier. At 375 °C rev-vdW-DF2 favours solid C after Ru(C2H5)Cp(CO)2, by 0.85 eV an atom; and RuO2 after H2O, by 0.20 eV an atom. The model keeps such atoms on top, for another dose to remove, so a real film may be less pure, or that solid. The precursor's carbon has no sink in the model's main runs, so any that stays shuts the face, and limits the growth by assumption. A lack of deposition by the precursor alone, or a window's upper end, is therefore no sign that it's stable. In the other limit, if its carbon can also become graphite with no barrier, which may be too easy, the precursor alone first goes on depositing at 375 °C in rev-vdW-DF2. Only bare C atoms and chains become graphite, so any other fragments can jam the face, and delay that by over 100 K."}, {"member": "HCHO", "note": "The precursor's carbon has no sink in the model's main runs, so any that stays shuts the face, and limits the growth by assumption. A lack of deposition by the precursor alone, or a window's upper end, is therefore no sign that it's stable. In the other limit, if its carbon can also become graphite with no barrier, which may be too easy, the precursor alone first goes on depositing at 375 °C in rev-vdW-DF2. Only bare C atoms and chains become graphite, so any other fragments can jam the face, and delay that by over 100 K.", "rev-vdW-DF2": 0.0, "r²SCAN+rVV10": 0.0, "optB88-vdW": 0.0, "RPBE": 0.0}, {"member": "HCOOH", "note": "With shared crowding, 0 K. The precursor's own deposition leaves 0 K of rev-vdW-DF2's window if its carbon can also become graphite with no barrier. At 400 °C rev-vdW-DF2 favours solid C after Ru(C2H5)Cp(CO)2, by 0.91 eV an atom. The model keeps such atoms on top, for another dose to remove, so a real film may be less pure, or that solid. The precursor's carbon has no sink in the model's main runs, so any that stays shuts the face, and limits the growth by assumption. A lack of deposition by the precursor alone, or a window's upper end, is therefore no sign that it's stable. In the other limit, if its carbon can also become graphite with no barrier, which may be too easy, the precursor alone first goes on depositing at 375 °C in rev-vdW-DF2. Only bare C atoms and chains become graphite, so any other fragments can jam the face, and delay that by over 100 K.", "r²SCAN+rVV10": 0.0}, {"member": "HI and then H2", "note": "The precursor's carbon has no sink in the model's main runs, so any that stays shuts the face, and limits the growth by assumption. A lack of deposition by the precursor alone, or a window's upper end, is therefore no sign that it's stable. In the other limit, if its carbon can also become graphite with no barrier, which may be too easy, the precursor alone first goes on depositing at 375 °C in rev-vdW-DF2. Only bare C atoms and chains become graphite, so any other fragments can jam the face, and delay that by over 100 K. At 325 °C in optB88-vdW the cycles don't settle, but swing, and their mean is given. Such swings need the model's uniform layer, and may not be real.", "rev-vdW-DF2": 0.0, "r²SCAN+rVV10": 0.0, "optB88-vdW": 0.0, "RPBE": 0.0}, {"member": "N2H4", "note": "With shared crowding, 0 K. The precursor's own deposition leaves 0 K of rev-vdW-DF2's window if its carbon can also become graphite with no barrier. At 400 °C rev-vdW-DF2 favours solid C after Ru(C2H5)Cp(CO)2, by 0.97 eV an atom. The model keeps such atoms on top, for another dose to remove, so a real film may be less pure, or that solid. The precursor's carbon has no sink in the model's main runs, so any that stays shuts the face, and limits the growth by assumption. A lack of deposition by the precursor alone, or a window's upper end, is therefore no sign that it's stable. In the other limit, if its carbon can also become graphite with no barrier, which may be too easy, the precursor alone first goes on depositing at 375 °C in rev-vdW-DF2. Only bare C atoms and chains become graphite, so any other fragments can jam the face, and delay that by over 100 K. At 350 °C in optB88-vdW the cycles don't settle, but swing, and their mean is given. Such swings need the model's uniform layer, and may not be real.", "r²SCAN+rVV10": 0.0}, {"member": "N2O", "note": "With shared crowding, 0 K. The precursor's own deposition leaves 50 K of rev-vdW-DF2's window if its carbon can also become graphite with no barrier. At 375 °C rev-vdW-DF2 favours solid C after Ru(C2H5)Cp(CO)2, by 0.86 eV an atom; and RuO2 after N2O, by 0.05 eV an atom. The model keeps such atoms on top, for another dose to remove, so a real film may be less pure, or that solid. The precursor's carbon has no sink in the model's main runs, so any that stays shuts the face, and limits the growth by assumption. A lack of deposition by the precursor alone, or a window's upper end, is therefore no sign that it's stable. In the other limit, if its carbon can also become graphite with no barrier, which may be too easy, the precursor alone first goes on depositing at 375 °C in rev-vdW-DF2. Only bare C atoms and chains become graphite, so any other fragments can jam the face, and delay that by over 100 K. At 300 to 325 °C in rev-vdW-DF2; 325 to 350 °C in r²SCAN+rVV10; 300 to 325 °C in optB88-vdW the cycles don't settle, but swing, and their mean is given. Such swings need the model's uniform layer, and may not be real.", "rev-vdW-DF2": 100.0}, {"member": "NH3", "note": "The precursor's carbon has no sink in the model's main runs, so any that stays shuts the face, and limits the growth by assumption. A lack of deposition by the precursor alone, or a window's upper end, is therefore no sign that it's stable. In the other limit, if its carbon can also become graphite with no barrier, which may be too easy, the precursor alone first goes on depositing at 375 °C in rev-vdW-DF2. Only bare C atoms and chains become graphite, so any other fragments can jam the face, and delay that by over 100 K. At 400 and 475 °C in rev-vdW-DF2; 400 and 475 °C in optB88-vdW the cycles don't settle, but swing, and their mean is given. Such swings need the model's uniform layer, and may not be real.", "rev-vdW-DF2": 0.0, "r²SCAN+rVV10": 0.0, "optB88-vdW": 0.0, "RPBE": 0.0}, {"member": "NH3 and then H2", "note": "With shared crowding, 0 K. The precursor's own deposition leaves 0 K of rev-vdW-DF2's window if its carbon can also become graphite with no barrier. At 400 °C, in most or all of the last cycles, rev-vdW-DF2 favours solid C after Ru(C2H5)Cp(CO)2, by 0.99 eV an atom; and C after NH3, by 0.43 eV an atom. The model keeps such atoms on top, for another dose to remove, so a real film may be less pure, or that solid. The precursor's carbon has no sink in the model's main runs, so any that stays shuts the face, and limits the growth by assumption. A lack of deposition by the precursor alone, or a window's upper end, is therefore no sign that it's stable. In the other limit, if its carbon can also become graphite with no barrier, which may be too easy, the precursor alone first goes on depositing at 375 °C in rev-vdW-DF2. Only bare C atoms and chains become graphite, so any other fragments can jam the face, and delay that by over 100 K. At 375 to 400 °C in rev-vdW-DF2; 350 and 475 °C in r²SCAN+rVV10; 325 and 400 to 425 °C in optB88-vdW the cycles don't settle, but swing, and their mean is given. Such swings need the model's uniform layer, and may not be real.", "r²SCAN+rVV10": 0.0, "optB88-vdW": 0.0, "RPBE": 0.0}, {"member": "O2", "note": "With shared crowding, 0 K. The precursor's own deposition leaves 150 K of rev-vdW-DF2's window if its carbon can also become graphite with no barrier. At 325 °C rev-vdW-DF2 favours solid C after Ru(C2H5)Cp(CO)2, by 0.87 eV an atom; and RuO2 after O2, by 0.66 eV an atom. The model keeps such atoms on top, for another dose to remove, so a real film may be less pure, or that solid. The precursor's carbon has no sink in the model's main runs, so any that stays shuts the face, and limits the growth by assumption. A lack of deposition by the precursor alone, or a window's upper end, is therefore no sign that it's stable. In the other limit, if its carbon can also become graphite with no barrier, which may be too easy, the precursor alone first goes on depositing at 375 °C in rev-vdW-DF2. Only bare C atoms and chains become graphite, so any other fragments can jam the face, and delay that by over 100 K. RuO2 leaves as fast as its vapour pressure in the model allows at 500 °C in RPBE. That rate is an upper bound, and the pressure can be several powers of ten off, so any etching, onset or end of growth there is unsure. Up to 400 °C the film is etched as RuO4 in only some functionals (375 to 400 °C in RPBE), so that may be their error."}, {"member": "O2 and then CH3OH", "note": "With shared crowding, 0 K. The precursor's own deposition leaves 150 K of rev-vdW-DF2's window if its carbon can also become graphite with no barrier. At 325 °C rev-vdW-DF2 favours solid C after Ru(C2H5)Cp(CO)2, by 0.85 eV an atom; and RuO2 after O2, by 0.66 eV an atom; and C after CH3OH, by 0.33 eV an atom. The model keeps such atoms on top, for another dose to remove, so a real film may be less pure, or that solid. The precursor's carbon has no sink in the model's main runs, so any that stays shuts the face, and limits the growth by assumption. A lack of deposition by the precursor alone, or a window's upper end, is therefore no sign that it's stable. In the other limit, if its carbon can also become graphite with no barrier, which may be too easy, the precursor alone first goes on depositing at 375 °C in rev-vdW-DF2. Only bare C atoms and chains become graphite, so any other fragments can jam the face, and delay that by over 100 K. RuO2 leaves as fast as its vapour pressure in the model allows at 500 °C in RPBE. That rate is an upper bound, and the pressure can be several powers of ten off, so any etching, onset or end of growth there is unsure. At 225 °C in optB88-vdW the cycles don't settle, but swing, and their mean is given. Such swings need the model's uniform layer, and may not be real. Up to 400 °C the film is etched as RuO4 in only some functionals (350 to 400 °C in RPBE), so that may be their error."}, {"member": "O2 and then H2", "note": "With shared crowding, 0 K. The precursor's own deposition leaves 150 K of rev-vdW-DF2's window if its carbon can also become graphite with no barrier. At 325 °C rev-vdW-DF2 favours solid C after Ru(C2H5)Cp(CO)2, by 0.82 eV an atom; and RuO2 after O2, by 0.66 eV an atom. The model keeps such atoms on top, for another dose to remove, so a real film may be less pure, or that solid. The precursor's carbon has no sink in the model's main runs, so any that stays shuts the face, and limits the growth by assumption. A lack of deposition by the precursor alone, or a window's upper end, is therefore no sign that it's stable. In the other limit, if its carbon can also become graphite with no barrier, which may be too easy, the precursor alone first goes on depositing at 375 °C in rev-vdW-DF2. Only bare C atoms and chains become graphite, so any other fragments can jam the face, and delay that by over 100 K. RuO2 leaves as fast as its vapour pressure in the model allows at 500 °C in RPBE. That rate is an upper bound, and the pressure can be several powers of ten off, so any etching, onset or end of growth there is unsure. Up to 400 °C the film is etched as RuO4 in only some functionals (375 to 400 °C in RPBE), so that may be their error."}, {"member": "O2 and then NH3", "note": "With shared crowding, 0 K. The precursor's own deposition leaves 150 K of rev-vdW-DF2's window if its carbon can also become graphite with no barrier. At 325 °C rev-vdW-DF2 favours solid C after Ru(C2H5)Cp(CO)2, by 0.87 eV an atom; and RuO2 after O2, by 0.66 eV an atom; and RuO2 after NH3, by 0.37 eV an atom. The model keeps such atoms on top, for another dose to remove, so a real film may be less pure, or that solid. The precursor's carbon has no sink in the model's main runs, so any that stays shuts the face, and limits the growth by assumption. A lack of deposition by the precursor alone, or a window's upper end, is therefore no sign that it's stable. In the other limit, if its carbon can also become graphite with no barrier, which may be too easy, the precursor alone first goes on depositing at 375 °C in rev-vdW-DF2. Only bare C atoms and chains become graphite, so any other fragments can jam the face, and delay that by over 100 K. RuO2 leaves as fast as its vapour pressure in the model allows at 500 °C in RPBE. That rate is an upper bound, and the pressure can be several powers of ten off, so any etching, onset or end of growth there is unsure. At 225 °C in r²SCAN+rVV10; 225 °C in optB88-vdW the cycles don't settle, but swing, and their mean is given. Such swings need the model's uniform layer, and may not be real. Up to 400 °C the film is etched as RuO4 in only some functionals (350 to 400 °C in RPBE), so that may be their error."}, {"member": "O3", "note": "With shared crowding, 0 K. The precursor's own deposition leaves 150 K of rev-vdW-DF2's window if its carbon can also become graphite with no barrier. At 325 °C rev-vdW-DF2 favours solid C after Ru(C2H5)Cp(CO)2, by 0.87 eV an atom; and RuO2 after O3, by 0.78 eV an atom. The model keeps such atoms on top, for another dose to remove, so a real film may be less pure, or that solid. The precursor's carbon has no sink in the model's main runs, so any that stays shuts the face, and limits the growth by assumption. A lack of deposition by the precursor alone, or a window's upper end, is therefore no sign that it's stable. In the other limit, if its carbon can also become graphite with no barrier, which may be too easy, the precursor alone first goes on depositing at 375 °C in rev-vdW-DF2. Only bare C atoms and chains become graphite, so any other fragments can jam the face, and delay that by over 100 K. Up to 400 °C the film is etched as RuO4 in only some functionals (375 to 400 °C in RPBE), so that may be their error."}, {"member": "O3 and then H2", "note": "With shared crowding, 0 K. The precursor's own deposition leaves 150 K of rev-vdW-DF2's window if its carbon can also become graphite with no barrier. At 325 °C rev-vdW-DF2 favours solid C after Ru(C2H5)Cp(CO)2, by 0.82 eV an atom; and RuO2 after O3, by 0.78 eV an atom. The model keeps such atoms on top, for another dose to remove, so a real film may be less pure, or that solid. The precursor's carbon has no sink in the model's main runs, so any that stays shuts the face, and limits the growth by assumption. A lack of deposition by the precursor alone, or a window's upper end, is therefore no sign that it's stable. In the other limit, if its carbon can also become graphite with no barrier, which may be too easy, the precursor alone first goes on depositing at 375 °C in rev-vdW-DF2. Only bare C atoms and chains become graphite, so any other fragments can jam the face, and delay that by over 100 K. Up to 400 °C the film is etched as RuO4 in only some functionals (375 to 400 °C in RPBE), so that may be their error."}, {"member": "chd", "note": "The precursor's carbon has no sink in the model's main runs, so any that stays shuts the face, and limits the growth by assumption. A lack of deposition by the precursor alone, or a window's upper end, is therefore no sign that it's stable. In the other limit, if its carbon can also become graphite with no barrier, which may be too easy, the precursor alone first goes on depositing at 375 °C in rev-vdW-DF2. Only bare C atoms and chains become graphite, so any other fragments can jam the face, and delay that by over 100 K.", "rev-vdW-DF2": 0.0, "r²SCAN+rVV10": 0.0, "optB88-vdW": 0.0, "RPBE": 0.0}]}]}